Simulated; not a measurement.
{"property": "how strain changes a point defect's energies", "host": "diamond", "formula": "C", "defect": "Be on a site of C paired with a vacancy of C", "symbol": "Be_C–v_C", "method": "Plane-wave PAW DFT, in a supercell of 256 sites with one k-point away from Γ, Gaussian smearing of 0.01 eV and no symmetry, at 0 K and without vibrations, dispersion or spin–orbit coupling. Each charge starts from its own lowest site, structure and spin, which a search of many sites, rebonded shapes and random moves had found in r²SCAN and HSE06, without strain and with an older build. Other low shapes or spins were tried again here, and any that came lower was taken. HSE06 relaxed the atoms to 0.005 eV/Å without strain, and to 0.01 at each strain of the series. DD-r²SCAN, r²SCAN and HSEsol each moved the atoms again, without strain. Each method has its own lattice and elastic constants, and its cutoff's middle is 390 eV in HSE06, 450 eV in DD-r²SCAN, 450 eV in r²SCAN and 570 eV in HSEsol. DD-r²SCAN is a dielectric-dependent global hybrid on r²SCAN, whose 17.3% of exact exchange is the inverse of r²SCAN's optical permittivity. G₀W₀ gives only the slope of the host's gap, on r²SCAN's orbitals and lattice and among 6×6×6 k-points. Each relaxed cell was searched for lower electronic states, with an open shell's net spin held. A strained one starts from the unstrained structure and magnetic order, so another form may come lower under strain. Dipoles come from the stress less the perfect supercell's, averaged over the defect's own symmetry. Charged formation energies have Kumagai and Oba's correction, with r²SCAN's static permittivity and its slope in the strain. Their dipoles take the band edge's own slope, in place of the program's estimated offset.", "known_error": "Against measurements, and as a share of their mean size, HSE06 missed the volumes of 12 dopants in Si, Ge, GaAs and diamond by 20% on average, the pressure shifts of 16 levels in Si, Ge, GaAs and InP by 19%, and the traceless dipoles of 6 defects in Si and diamond by 26%, with every clear sign right. Most of those levels' shifts are largely the band's own. No other host was checked, and so no oxide or nitride.", "definitions": "Strain and stress are positive in tension. The conventional cell's a lies along x and its b in the plane of x and y, and tensors are listed as xx, yy, zz, yz, xz and xy. The elastic dipole is minus the formation energy's slope in the strain, with the atoms' chemical potentials fixed. The relaxation volume is that energy's slope in the pressure, where 1 Å³ is 6.24 meV/GPa. It's the crystal's change of volume at a fixed number of sites. An atom's listed neighbours are only its nearest, and may leave out bonds that are over about a tenth longer. So these volumes and the series leave out the new site that a vacancy's atom may take elsewhere, which its formation volume and enthalpy would include. A charged defect's values depend on where its electrons go, and have the Fermi level tied to the valence band's top unless they name the conduction band. Where a strain splits either edge, dipoles and slopes take its mean, while the series takes the highest valence state and the lowest conduction one. Under biaxial strain the crystal is a film on the named plane with a free face, and under uniaxial stress a bar along the named direction with free sides, both by linear elasticity. Slopes are for the printed orientation under each equivalent plane or direction. The series takes at each sign the one that lowers the energy most, as if the defect could turn. Each charge is oriented and turned by itself, so the difference of two charges' printed slopes needn't be a level's.", "notes": ["By the search it can also take the charge -3 and +1, at which it wasn't strained.", "r²SCAN has no value for the charge 0, since its spin was shared out differently."], "host_crystal": {"space_group": "Fd-3m", "a_b_c_Å": {"HSE06": [3.545, 3.545, 3.545], "DD-r²SCAN": [3.546, 3.546, 3.546], "r²SCAN": [3.56, 3.56, 3.56], "HSEsol": [3.534, 3.534, 3.534]}, "volume_per_atom_Å3": {"HSE06": 5.57, "DD-r²SCAN": 5.57, "r²SCAN": 5.64, "HSEsol": 5.52}, "bulk_modulus_GPa": {"HSE06": 471, "DD-r²SCAN": 471, "r²SCAN": 451, "HSEsol": 481}, "elastic_constants_in_HSE06_GPa": {"C11": 1138, "C12": 137, "C44": 609}, "band_gap_eV": {"HSE06": 5.33, "DD-r²SCAN": 5.62, "r²SCAN": 4.36, "HSEsol": 5.28}, "gap_under_pressure_meV_per_GPa": {"HSE06": 5.3, "DD-r²SCAN": 5.4, "r²SCAN": 5.1, "HSEsol": 5.3, "G₀W₀": 6.2}, "dipole_to_add_per_unit_charge_for_the_conduction_band_in_HSE06_eV": [2.5, 2.5, 2.5, 0.0, 0.0, 0.0]}, "states": [{"charge": 0, "net_spin_μB": 0, "structure_in_HSE06": {"point_group_within_0.04_Å": "-3m", "in_words": "One Be lies between the sites, with 6 C at 1.97 Å. A site of C, which in the perfect crystal has 4 neighbours at a mean 1.53 Å, is empty, with 3 C at 1.60 Å from its middle. A second has the same distances. The largest moments, in μB, are 0.20 on C, -0.20 on C, 0.20 on C and -0.20 on C.", "nearest_atoms_Å": ["Be 0.00 0.00 0.00", "C 1.35 -0.52 -1.35", "C -1.35 0.52 1.34", "C -0.52 1.35 -1.35", "C -1.34 -1.34 -0.52", "C 0.52 -1.35 1.35", "C 1.34 1.35 0.52"]}, "Bader_charges_and_volumes_in_HSE06": "Be +1.57 e and 1.9 Å³", "elastic_dipole_eV": {"HSE06": [0.5, 0.5, 0.5, 8.6, 8.6, -8.6], "DD-r²SCAN": [1.4, 1.4, 1.4, 8.2, 8.2, -8.2], "HSEsol": [0.1, 0.1, 0.1, 8.7, 8.7, -8.7]}, "relaxation_volume_Å3": {"HSE06": 0.2, "DD-r²SCAN": 0.5, "HSEsol": 0.0}, "slopes_of_the_formation_energy": {"meV_per_%_of_biaxial_strain": {"(0 0 1), (0 1 0), (1 0 0)": {"HSE06": -9, "DD-r²SCAN": -24, "HSEsol": -1}}, "meV_per_%_of_strain_under_uniaxial_stress": {"[1 1 0], [1 0 -1], [0 1 -1]": {"HSE06": 82, "DD-r²SCAN": 71, "HSEsol": 87}, "[1 -1 0], [0 1 1], [1 0 1]": {"HSE06": -91, "DD-r²SCAN": -95, "HSEsol": -88}}}}, {"charge": -1, "net_spin_μB": 1, "structure_in_HSE06": {"point_group_within_0.04_Å": "m", "in_words": "One Be has 3 C at 1.74 to 1.81 Å, and lies 0.47 Å from a site of C, which in the perfect crystal has 4 neighbours at a mean 1.53 Å. A site of C, which in the perfect crystal has 4 neighbours at a mean 1.53 Å, is empty, with 1 Be at 1.07 Å and 3 C at 1.58 to 1.64 Å from its middle. The largest moments, in μB, are 0.42 on C, 0.18 on C and 0.17 on C.", "nearest_atoms_Å": ["Be 0.32 0.28 -0.32", "C -1.21 -1.19 -0.63", "C 0.63 -1.19 1.21", "C -1.26 0.69 1.26", "C 1.46 -0.36 -1.46", "C -0.39 1.51 -1.45", "C 1.45 1.51 0.39"]}, "Bader_charges_and_volumes_in_HSE06": "Be +1.59 e and 1.8 Å³", "elastic_dipole_eV": {"HSE06": [1.4, 4.2, 1.4, 11.2, 4.7, -11.2], "DD-r²SCAN": [1.7, 5.3, 1.7, 11.1, 4.6, -11.1], "r²SCAN": [1.4, 4.2, 1.4, 11.2, 5.3, -11.2], "HSEsol": [0.9, 3.8, 0.9, 11.3, 4.9, -11.3]}, "relaxation_volume_Å3": {"HSE06": 0.8, "DD-r²SCAN": 1.0, "r²SCAN": 0.8, "HSEsol": 0.6}, "relaxation_volume_with_the_Fermi_level_at_the_conduction_band_Å3": {"HSE06": -0.1, "DD-r²SCAN": 0.1, "r²SCAN": 0.0, "HSEsol": -0.2}, "slopes_of_the_formation_energy": {"meV_per_%_of_biaxial_strain": {"(0 0 1), (1 0 0)": {"HSE06": -53, "DD-r²SCAN": -66, "r²SCAN": -53, "HSEsol": -44}, "(0 1 0)": {"HSE06": -18, "DD-r²SCAN": -23, "r²SCAN": -20, "HSEsol": -8}}, "meV_per_%_of_strain_under_uniaxial_stress": {"[1 1 0], [0 1 -1]": {"HSE06": 87, "DD-r²SCAN": 79, "r²SCAN": 87, "HSEsol": 92}, "[1 -1 0], [0 1 1]": {"HSE06": -140, "DD-r²SCAN": -144, "r²SCAN": -139, "HSEsol": -136}, "[1 0 -1]": {"HSE06": 39, "DD-r²SCAN": 35, "r²SCAN": 44, "HSEsol": 45}, "[1 0 1]": {"HSE06": -56, "DD-r²SCAN": -58, "r²SCAN": -63, "HSEsol": -53}}}}, {"charge": -2, "net_spin_μB": 2, "structure_in_HSE06": {"point_group_within_0.04_Å": "3m", "in_words": "One Be has 3 C at 1.72 Å, and lies 0.32 Å from a site of C, which in the perfect crystal has 4 neighbours at a mean 1.53 Å. A site of C, which in the perfect crystal has 4 neighbours at a mean 1.53 Å, is empty, with 1 Be at 1.22 Å and 3 C at 1.61 Å from its middle. The largest moments, in μB, are 0.39 on C, 0.39 on C and 0.39 on C.", "nearest_atoms_Å": ["Be 0.35 0.35 -0.35", "C -1.26 0.61 1.26", "C -1.26 -1.26 -0.61", "C 0.61 -1.26 1.26", "C 1.44 -0.43 -1.44", "C -0.43 1.44 -1.44", "C 1.44 1.44 0.43"]}, "Bader_charges_and_volumes_in_HSE06": "Be +1.62 e and 1.7 Å³", "elastic_dipole_eV": {"HSE06": [5.3, 5.3, 5.3, 9.0, 9.0, -9.0], "DD-r²SCAN": [5.8, 5.8, 5.8, 8.9, 8.9, -8.9], "r²SCAN": [5.0, 5.0, 5.0, 9.1, 9.1, -9.1], "HSEsol": [4.8, 4.8, 4.8, 9.2, 9.2, -9.2]}, "relaxation_volume_Å3": {"HSE06": 1.8, "DD-r²SCAN": 2.0, "r²SCAN": 1.8, "HSEsol": 1.6}, "relaxation_volume_with_the_Fermi_level_at_the_conduction_band_Å3": {"HSE06": 0.1, "DD-r²SCAN": 0.2, "r²SCAN": 0.1, "HSEsol": -0.1}, "slopes_of_the_formation_energy": {"meV_per_%_of_biaxial_strain": {"(0 0 1), (0 1 0), (1 0 0)": {"HSE06": -93, "DD-r²SCAN": -103, "r²SCAN": -90, "HSEsol": -84}}, "meV_per_%_of_strain_under_uniaxial_stress": {"[1 1 0], [1 0 -1], [0 1 -1]": {"HSE06": 45, "DD-r²SCAN": 39, "r²SCAN": 48, "HSEsol": 51}, "[1 -1 0], [0 1 1], [1 0 1]": {"HSE06": -137, "DD-r²SCAN": -141, "r²SCAN": -137, "HSEsol": -134}}}}], "levels": [{"transition": "(0/-1)", "above_the_valence_band_eV": {"HSE06": 2.0, "DD-r²SCAN": 2.07, "HSEsol": 2.01}, "growth_of_its_distance_from_the_valence_band_meV_per_GPa": {"HSE06": 4, "DD-r²SCAN": 3, "HSEsol": 4}, "growth_of_its_distance_from_the_conduction_band_meV_per_GPa": {"HSE06": 1, "DD-r²SCAN": 2, "HSEsol": 2}}, {"transition": "(-1/-2)", "above_the_valence_band_eV": {"HSE06": 2.72, "DD-r²SCAN": 2.73, "r²SCAN": 2.32, "HSEsol": 2.76}, "growth_of_its_distance_from_the_valence_band_meV_per_GPa": {"HSE06": 6, "DD-r²SCAN": 6, "r²SCAN": 6, "HSEsol": 6}, "growth_of_its_distance_from_the_conduction_band_meV_per_GPa": {"HSE06": -1, "DD-r²SCAN": -1, "r²SCAN": -1, "HSEsol": -1}}], "agreement_of_the_methods": "Each of the defect's volumes and slopes has 3 to 4 methods. Of the 15 that aren't close to zero, they agree on every sign, and their range is a median 18% of the largest size. They agree on the order of the charges' volumes.", "series_in_HSE06": {"hydrostatic_pressure": {"volume_change_%": [-1.5, 0.0, 1.5], "pressure_GPa": [7.27, 0.0, -6.85], "band_gap_eV": [5.365, 5.327, 5.29], "charge_0": {"change_in_formation_energy_meV": [0, 0, -15], "mean_distance_from_Be_to_its_6_nearest_C_Å": [1.956, 1.972, 1.987], "mean_distance_from_an_empty_site_of_C_to_its_neighbours_less_any_that_has_left_its_site_Å": [1.582, 1.596, 1.61]}, "charge_-1": {"change_in_formation_energy_meV": [26, 0, -44], "mean_distance_from_Be_to_its_3_nearest_C_Å": [1.793, 1.788, 1.78], "mean_distance_from_an_empty_site_of_C_to_its_neighbours_Å": [1.448, 1.47, 1.495]}, "charge_-2": {"change_in_formation_energy_meV": [71, 0, -87], "mean_distance_from_Be_to_its_3_nearest_C_Å": [1.722, 1.721, 1.721], "mean_distance_from_an_empty_site_of_C_to_its_neighbours_Å": [1.489, 1.51, 1.531]}, "(0/-1)_above_the_valence_band_eV": [2.022, 1.996, 1.967], "(-1/-2)_above_the_valence_band_eV": [2.769, 2.724, 2.681]}, "biaxial_strain_on_(0 0 1)_unless_another_is_named": {"strain_%": [-2.0, -1.0, 0.0, 1.0, 2.0], "stress_GPa": [-26.75, -12.89, 0.0, 11.97, 23.08], "volume_change_per_unit_strain": 1.76, "band_gap_eV": [5.068, 5.2, 5.327, 4.951, 4.59], "rise_of_the_valence_top_beyond_its_mean_slope_meV": [146, 69, 0, 130, 254], "what_spin–orbit_coupling_would_add_to_that_rise_meV": [0, 0, 0, -5, -5], "charge_0": {"change_in_formation_energy_meV": [-76, -14, 0, -32, -108], "mean_distance_from_Be_to_its_6_nearest_C_Å": [1.936, 1.954, 1.972, 1.99, 2.008], "mean_distance_from_an_empty_site_of_C_to_its_neighbours_less_any_that_has_left_its_site_Å": [1.565, 1.58, 1.596, 1.613, 1.63]}, "charge_-1": {"plane": ["(0 1 0)", "(0 1 0)", null, "(0 0 1)", "(0 0 1)"], "change_in_formation_energy_meV": [-230, -81, 0, -214, -488], "mean_distance_from_Be_to_its_3_nearest_C_Å": [1.82, 1.804, 1.788, 1.748, 1.717], "mean_distance_from_an_empty_site_of_C_to_its_neighbours_Å": [1.407, 1.438, 1.47, 1.52, 1.57]}, "charge_-2": {"change_in_formation_energy_meV": [-198, -69, 0, -374, -779], "mean_distance_from_Be_to_its_3_nearest_C_Å": [1.723, 1.721, 1.721, 1.721, 1.723], "mean_distance_from_an_empty_site_of_C_to_its_neighbours_Å": [1.462, 1.487, 1.51, 1.535, 1.558]}, "(0/-1)_above_the_valence_band_eV": [1.841, 1.929, 1.996, 1.814, 1.617], "(-1/-2)_above_the_valence_band_eV": [2.757, 2.737, 2.724, 2.564, 2.433]}, "uniaxial_stress_along_[1 1 0]_unless_another_is_named": {"strain_%": [-1.0, 0.0, 1.0], "stress_GPa": [-12.67, 0.0, 11.93], "volume_change_per_unit_strain": 0.87, "band_gap_eV": [5.246, 5.327, 5.129], "rise_of_the_valence_top_beyond_its_mean_slope_meV": [52, 0, 63], "what_spin–orbit_coupling_would_add_to_that_rise_meV": [-4, 0, -4], "charge_0": {"direction": ["[1 1 0]", null, "[1 -1 0]"], "change_in_formation_energy_meV": [-92, 0, -102], "mean_distance_from_Be_to_its_6_nearest_C_Å": [1.962, 1.972, 1.98], "mean_distance_from_an_empty_site_of_C_to_its_neighbours_less_any_that_has_left_its_site_Å": [1.591, 1.596, 1.607]}, "charge_-1": {"direction": ["[1 1 0]", null, "[1 -1 0]"], "change_in_formation_energy_meV": [-154, 0, -224], "mean_distance_from_Be_to_its_3_nearest_C_Å": [1.793, 1.788, 1.786], "mean_distance_from_an_empty_site_of_C_to_its_neighbours_Å": [1.457, 1.47, 1.484]}, "charge_-2": {"direction": ["[1 1 0]", null, "[1 -1 0]"], "change_in_formation_energy_meV": [-164, 0, -270], "mean_distance_from_Be_to_its_3_nearest_C_Å": [1.727, 1.721, 1.727], "mean_distance_from_an_empty_site_of_C_to_its_neighbours_Å": [1.496, 1.51, 1.52]}, "(0/-1)_above_the_valence_band_eV": [1.935, 1.996, 1.873], "(-1/-2)_above_the_valence_band_eV": [2.714, 2.724, 2.679]}}, "run_times": ["r²SCAN relaxation and search for lower states of the perfect supercell, in the DFT code (256 atoms): 114 s on 8 vCPUs (AMD EPYC).", "r²SCAN relaxation, in the DFT code, 7 runs (255 atoms): 81 to 347 s each on 8 vCPUs (AMD EPYC 9755).", "HSE06 relaxation and search for lower states of the perfect supercell, in the DFT code (256 atoms): 571 s on 8 vCPUs (AMD EPYC).", "HSE06 relaxation and search for lower states, in the DFT code, 3 runs (255 atoms): 24 to 53 s each on one H100.", "HSE06 relaxations and searches for lower states under strain of the perfect supercell, in the DFT code, 3 runs (256 atoms): 35 to 52 s each on one H200.", "HSE06 relaxations and searches for lower states under strain of the perfect supercell, in the DFT code, 2 runs (256 atoms): 37 to 60 s each on one H100.", "HSE06 relaxations and searches for lower states under strain, in the DFT code, 3 runs (255 atoms): 121 to 219 s each on one H100.", "DD-r²SCAN relaxation and search for lower states of the perfect supercell, in the DFT code (256 atoms): 37 s on one H200.", "DD-r²SCAN relaxation and search for lower states, in the DFT code, 3 runs (255 atoms): 31 to 66 s each on one H100.", "r²SCAN relaxation and search for lower states, in the DFT code, 3 runs (255 atoms): 217 to 660 s each on 8 vCPUs (AMD EPYC 9755).", "HSEsol relaxation and search for lower states of the perfect supercell, in the DFT code (256 atoms): 33 s on one H200.", "HSEsol relaxation and search for lower states, in the DFT code, 3 runs (255 atoms): 35 to 75 s each on one H100."]}